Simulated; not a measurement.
{"series": "Competing phases: perovskite ATiO₃ with 1 Na for A and 1 Nb for Ti in 8 formula units, with its cations in a quasi-random order, stress-free", "what_changes": "A", "about": "These values are gathered from the members' own records, and the series may have further members that aren't given here. A pair of members is compared in the methods that have both. The methods disagree on it if two put it in opposite orders, each by more than any stated margin, and it's otherwise too close to tell if one is within that margin. Signs are counted likewise. A percentage is null where the mean size is within the margin. Agreement between methods doesn't show that they're right.", "quantities": [{"quantity": "its energy over the compounds into which it could split, in meV per formula unit", "methods_and_checks": ["DFT in VASP at 0 K, in small ordered cells, from structures that the learned potential PET-MAD proposed. Each functional has its own relaxations, but for HSE06, which is on the r²SCAN+rVV10 structures. For such cells it has no check against measurements. A doped cell is one arrangement in one shape of cell, either of which can decide the sign of a change."], "members": [{"member": "Ba", "r²SCAN+rVV10": 46.9, "PBEsol": 29.4, "LDA": 37.8, "HSE06": 34.7}, {"member": "Ca", "r²SCAN+rVV10": 24.1, "PBEsol": 21.6, "LDA": 22.8, "HSE06": 20.8}, {"member": "Sr", "r²SCAN+rVV10": 38.2, "PBEsol": 24.4, "LDA": 32.0, "HSE06": 29.8}], "agreement": {"margin": 1.5, "all methods": {"on_each_member's_sign": {"agree": 3, "disagree": 0}, "on_each_pair's_order": {"agree": 3, "disagree": 0}}, "PBEsol against r²SCAN+rVV10": {"on_each_member's_sign": {"agree": 3, "disagree": 0}, "on_each_pair's_order": {"agree": 3, "disagree": 0}, "mean_difference": -11.3, "mean_absolute_difference_as_percent_of_the_mean_size": 31.0, "mean_absolute_difference_in_changes_between_members_as_percent_of_their_mean_size": 65.8}, "LDA against r²SCAN+rVV10": {"on_each_member's_sign": {"agree": 3, "disagree": 0}, "on_each_pair's_order": {"agree": 3, "disagree": 0}, "mean_difference": -5.53, "mean_absolute_difference_as_percent_of_the_mean_size": 15.2, "mean_absolute_difference_in_changes_between_members_as_percent_of_their_mean_size": 34.2}, "HSE06 against r²SCAN+rVV10": {"on_each_member's_sign": {"agree": 3, "disagree": 0}, "on_each_pair's_order": {"agree": 3, "disagree": 0}, "mean_difference": -7.97, "mean_absolute_difference_as_percent_of_the_mean_size": 21.9, "mean_absolute_difference_in_changes_between_members_as_percent_of_their_mean_size": 39.0}}}]}